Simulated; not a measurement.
{"formula": "HgCdAt4", "space_group": "P-4m2", "property": "Bader charges", "method": {"name": "r²SCAN+rVV10, with Bader's analysis of the density", "program": "our DFT code", "known_error": "In our tests on over 100 crystals, our DFT code's and VASP's mean charges of an element differed by 0.01 e in the median, and by about 0.3 e at most, in perchlorates, where our DFT code's match a calculation with all the electrons."}, "notes": ["Sites are numbered by element in the order of the structure's list, and are given only where an element's atoms differ by 0.05 e or more.", "A Bader charge is not an oxidation state: in a salt it's usually smaller, and in an alloy it also counts how the atoms share the space.", "Our own script averages the atoms' charges, and gives any maximum of the density on a bond between two like atoms of a non-metal or metalloid to those atoms.", "The values leave out spin–orbit coupling.", "The remaining notes are on the crystal's structure and ground state.", "Nearly all the compounds of At from which the hull is built are copies of like elements' compounds, so a missing competing phase is likelier than usual.", "Spin–orbit coupling, left out unless a result names it, is strong in At. In our r²SCAN tests it raised four astatides' formation energies by 0.2 eV per At atom, lowered KAtF₄'s by as much, and narrowed the astatides' gaps by up to 0.9 eV.", "The ground state's two gaps alone don't show whether spin–orbit coupling has inverted the bands.", "Without spin–orbit coupling, a narrow gap in r²SCAN+rVV10 of a compound of Sb, Te, Hg or Tl can be too wide as well as too narrow.", "With spin–orbit coupling a gap in r²SCAN+rVV10 is usually too narrow, unless the bands are inverted, so it needn't be nearer the real one than the gap without."], "values": {"mean_charges_e": {"Hg": 0.29, "Cd": 0.69, "At": -0.25}, "charges_of_unlike_sites_e": {"At1": -0.15, "At2": -0.34}, "mean_basin_volumes_Å3": {"Hg": 29.9, "Cd": 24.7, "At": 51.3}}, "structure": {"cell": {"a": 4.492, "c": 12.872}, "sites": [["Hg", "1a", 0, 0, 0], ["Cd", "1c", 0.5, 0.5, 0.5], ["At", "2g", 0, 0.5, 0.1433], ["At", "2g", 0, 0.5, 0.6418]], "relaxed_in": "r²SCAN+rVV10", "starting_structure": "a guess, made by putting other elements into another crystal's structure, with its cell estimated from like compounds, by learned potentials and a fit to DFT's volumes"}, "ground_state": {"method": "r²SCAN+rVV10", "program": "our DFT code", "energy_above_hull_meV_per_atom": 13, "magnetic_order": "none"}, "run_times": {"this_property": ["Our DFT code, r²SCAN+rVV10 single point with Bader charges (6 atoms, 144 k-points): 35 s on 4 vCPUs (Intel Xeon)."]}}